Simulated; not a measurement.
{"series": "Ideal strengths of fcc Ni", "what_changes": "the load", "about": "These values are gathered from the members' own records, and the series may have further members that aren't given here. A pair of members is compared in the methods that have both. The methods disagree on it if two put it in opposite orders, each by more than any stated margin, and it's otherwise too close to tell if one is within that margin. Signs are counted likewise. A percentage is null where the mean size is within the margin. Agreement between methods doesn't show that they're right.", "quantities": [{"quantity": "the peak stress, in GPa", "methods_and_checks": [{"for": ["tension along [1 0 0]", "tension along [1 1 0]", "tension along [1 1 1]", "tension along [2 1 1]"], "about": "The ideal strength is the first peak of the true stress against the engineering strain, along a path that keeps the cell's periodicity and the symmetry that the load leaves. It is an upper bound for a crystal with no defects, and real ones usually fail far below it. Each functional followed its own path in VASP 6.6.1 (a patched build). On the cases calculated so far, the main method missed its check against published measurements, most of them taken from abstracts or at second hand: the limit in tension should be at least the strength of the best whiskers, nanowires and sheets, and was 2.4 times that at the median of 31 axes. But it was over 10% below in 5, mostly fcc metals along [1 1 0], whose measurements are themselves doubtful. Over all, the order was right in 84% of the pairs whose measurements differ by over 30%."}, {"for": ["shear on (0 0 1) along [1 0 0]", "shear on (0 0 1) along [1 1 0]", "shear on (1 1 0) along [0 0 1]", "shear on (1 1 0) along [1 -1 0]", "shear on (1 1 1) along [-1 -1 2]", "shear on (1 1 1) along [1 -1 0]", "shear on (1 1 1) along [1 1 -2]"], "about": "The ideal strength is the first peak of the true stress against the engineering strain, along a path that keeps the cell's periodicity and the symmetry that the load leaves. It is an upper bound for a crystal with no defects, and real ones usually fail far below it. Each functional followed its own path in VASP 6.6.1 (a patched build). On the cases calculated so far, the main method missed its check against published measurements, most of them taken from abstracts or at second hand: a crystal's lowest limit in shear differed from the stress at an indenter's first pop-in by 38% (1.9 GPa) at the median of 22 crystals, and was the higher in 12, and the order was right in 83% of the pairs whose measurements differ by over 30%."}], "members": [{"member": "tension along [1 0 0]", "note": "In PBEsol the path becomes unstable at about 14.8% strain and 26.9 GPa, which is 65% of its highest stress, by a long elastic wave that runs along about (0.7, -0.7, 0) in x, y and z and moves the atoms along (0.7, 0.7, 0). Beyond that the crystal would leave this path. It may fail there, or turn into a less symmetric form that carries more, which wasn't followed.", "PBEsol": 41.2, "r2SCAN": 39.7, "RPBE": 32.7}, {"member": "tension along [1 1 0]", "PBEsol": 11.5, "r2SCAN": 11.6, "RPBE": 9.27}, {"member": "tension along [1 1 1]", "note": "In PBEsol the path becomes unstable at about 13.7% strain and 32.8 GPa, which is 84% of its highest stress, by a soft phonon at q = (0.5, 0.5, -0.5). Beyond that the crystal would leave this path. It may fail there, or turn into a less symmetric form that carries more, which wasn't followed.", "PBEsol": 38.9, "r2SCAN": 36.0, "RPBE": 30.8}, {"member": "tension along [2 1 1]", "note": "In PBEsol the path becomes unstable at about 9.8% strain and 20.6 GPa, which is 79% of its highest stress, by a long elastic wave that runs along about (1, 0, 0) in x, y and z and moves the atoms along (0, -0.5, -0.9). Beyond that the crystal would leave this path. It may fail there, or turn into a less symmetric form that carries more, which wasn't followed.", "PBEsol": 26.2, "r2SCAN": 27.2, "RPBE": 21.4}, {"member": "shear on (0 0 1) along [1 0 0]", "PBEsol": 12.2, "r2SCAN": 11.9, "RPBE": 9.73}, {"member": "shear on (0 0 1) along [1 1 0]", "note": "In PBEsol the path becomes unstable at about 14.1% strain and 16.5 GPa, which is 86% of its highest stress, by a long elastic wave that runs along about (0, -1, 0) in x, y and z and moves the atoms along (0.9, 0, 0.4). Beyond that the crystal would leave this path. It may fail there, or turn into a less symmetric form that carries more, which wasn't followed.", "PBEsol": 19.1, "r2SCAN": 19.2, "RPBE": 15.7}, {"member": "shear on (1 1 0) along [0 0 1]", "note": "In PBEsol the path becomes unstable at about 17.1% strain and 22.7 GPa, which is 73% of its highest stress, by a long elastic wave that runs along about (0, -1, 0) in x, y and z and moves the atoms along (-0.6, 0, -0.8). Beyond that the crystal would leave this path. It may fail there, or turn into a less symmetric form that carries more, which wasn't followed.", "PBEsol": 31.0, "r2SCAN": 30.8, "RPBE": 24.8}, {"member": "shear on (1 1 0) along [1 -1 0]", "PBEsol": 7.57, "r2SCAN": 9.03, "RPBE": 6.29}, {"member": "shear on (1 1 1) along [-1 -1 2]", "note": "In PBEsol the path becomes unstable at about 16.1% strain and 14.7 GPa, which is 82% of its highest stress, by a long elastic wave that runs along about (-0.2, 0, 1) in x, y and z and moves the atoms along (0, -1, 0). Beyond that the crystal would leave this path. It may fail there, or turn into a less symmetric form that carries more, which wasn't followed.", "PBEsol": 18.1, "r2SCAN": 19.5, "RPBE": 15.2}, {"member": "shear on (1 1 1) along [1 -1 0]", "PBEsol": 7.22, "r2SCAN": 7.46, "RPBE": 5.84}, {"member": "shear on (1 1 1) along [1 1 -2]", "PBEsol": 6.12, "r2SCAN": 6.36, "RPBE": 4.95}], "agreement": {"margin": 0.2, "all methods": {"on_each_member's_sign": {"agree": 11, "disagree": 0}, "on_each_pair's_order": {"agree": 54, "disagree": 1}}, "r2SCAN against PBEsol": {"on_each_member's_sign": {"agree": 11, "disagree": 0}, "on_each_pair's_order": {"agree": 54, "disagree": 1}, "mean_difference": -0.0327, "mean_absolute_difference_as_percent_of_the_mean_size": 4.3, "mean_absolute_difference_in_changes_between_members_as_percent_of_their_mean_size": 9.4}, "RPBE against PBEsol": {"on_each_member's_sign": {"agree": 11, "disagree": 0}, "on_each_pair's_order": {"agree": 55, "disagree": 0}, "mean_difference": -3.86, "mean_absolute_difference_as_percent_of_the_mean_size": 19.4, "mean_absolute_difference_in_changes_between_members_as_percent_of_their_mean_size": 20.7}}}, {"quantity": "the strain at the peak, in per cent", "methods_and_checks": [{"for": ["tension along [1 0 0]", "tension along [1 1 0]", "tension along [1 1 1]", "tension along [2 1 1]"], "about": "The ideal strength is the first peak of the true stress against the engineering strain, along a path that keeps the cell's periodicity and the symmetry that the load leaves. It is an upper bound for a crystal with no defects, and real ones usually fail far below it. Each functional followed its own path in VASP 6.6.1 (a patched build). On the cases calculated so far, the main method missed its check against published measurements, most of them taken from abstracts or at second hand: the limit in tension should be at least the strength of the best whiskers, nanowires and sheets, and was 2.4 times that at the median of 31 axes. But it was over 10% below in 5, mostly fcc metals along [1 1 0], whose measurements are themselves doubtful. Over all, the order was right in 84% of the pairs whose measurements differ by over 30%."}, {"for": ["shear on (0 0 1) along [1 0 0]", "shear on (0 0 1) along [1 1 0]", "shear on (1 1 0) along [0 0 1]", "shear on (1 1 0) along [1 -1 0]", "shear on (1 1 1) along [-1 -1 2]", "shear on (1 1 1) along [1 -1 0]", "shear on (1 1 1) along [1 1 -2]"], "about": "The ideal strength is the first peak of the true stress against the engineering strain, along a path that keeps the cell's periodicity and the symmetry that the load leaves. It is an upper bound for a crystal with no defects, and real ones usually fail far below it. Each functional followed its own path in VASP 6.6.1 (a patched build). On the cases calculated so far, the main method missed its check against published measurements, most of them taken from abstracts or at second hand: a crystal's lowest limit in shear differed from the stress at an indenter's first pop-in by 38% (1.9 GPa) at the median of 22 crystals, and was the higher in 12, and the order was right in 83% of the pairs whose measurements differ by over 30%."}], "members": [{"member": "tension along [1 0 0]", "note": "In PBEsol the path becomes unstable at about 14.8% strain and 26.9 GPa, which is 65% of its highest stress, by a long elastic wave that runs along about (0.7, -0.7, 0) in x, y and z and moves the atoms along (0.7, 0.7, 0). Beyond that the crystal would leave this path. It may fail there, or turn into a less symmetric form that carries more, which wasn't followed.", "PBEsol": 37.5, "r2SCAN": 32.5, "RPBE": 35.0}, {"member": "tension along [1 1 0]", "PBEsol": 8.5, "r2SCAN": 8.5, "RPBE": 8.5}, {"member": "tension along [1 1 1]", "note": "In PBEsol the path becomes unstable at about 13.7% strain and 32.8 GPa, which is 84% of its highest stress, by a soft phonon at q = (0.5, 0.5, -0.5). Beyond that the crystal would leave this path. It may fail there, or turn into a less symmetric form that carries more, which wasn't followed.", "PBEsol": 25.0, "r2SCAN": 25.0, "RPBE": 25.0}, {"member": "tension along [2 1 1]", "note": "In PBEsol the path becomes unstable at about 9.8% strain and 20.6 GPa, which is 79% of its highest stress, by a long elastic wave that runs along about (1, 0, 0) in x, y and z and moves the atoms along (0, -0.5, -0.9). Beyond that the crystal would leave this path. It may fail there, or turn into a less symmetric form that carries more, which wasn't followed.", "PBEsol": 20.0, "r2SCAN": 22.5, "RPBE": 20.0}, {"member": "shear on (0 0 1) along [1 0 0]", "PBEsol": 12.2, "r2SCAN": 12.2, "RPBE": 12.2}, {"member": "shear on (0 0 1) along [1 1 0]", "note": "In PBEsol the path becomes unstable at about 14.1% strain and 16.5 GPa, which is 86% of its highest stress, by a long elastic wave that runs along about (0, -1, 0) in x, y and z and moves the atoms along (0.9, 0, 0.4). Beyond that the crystal would leave this path. It may fail there, or turn into a less symmetric form that carries more, which wasn't followed.", "PBEsol": 21.0, "r2SCAN": 24.5, "RPBE": 22.9}, {"member": "shear on (1 1 0) along [0 0 1]", "note": "In PBEsol the path becomes unstable at about 17.1% strain and 22.7 GPa, which is 73% of its highest stress, by a long elastic wave that runs along about (0, -1, 0) in x, y and z and moves the atoms along (-0.6, 0, -0.8). Beyond that the crystal would leave this path. It may fail there, or turn into a less symmetric form that carries more, which wasn't followed.", "PBEsol": 30.0, "r2SCAN": 31.5, "RPBE": 29.4}, {"member": "shear on (1 1 0) along [1 -1 0]", "PBEsol": 17.5, "r2SCAN": 19.0, "RPBE": 17.5}, {"member": "shear on (1 1 1) along [-1 -1 2]", "note": "In PBEsol the path becomes unstable at about 16.1% strain and 14.7 GPa, which is 82% of its highest stress, by a long elastic wave that runs along about (-0.2, 0, 1) in x, y and z and moves the atoms along (0, -1, 0). Beyond that the crystal would leave this path. It may fail there, or turn into a less symmetric form that carries more, which wasn't followed.", "PBEsol": 24.5, "r2SCAN": 28.0, "RPBE": 26.2}, {"member": "shear on (1 1 1) along [1 -1 0]", "PBEsol": 14.0, "r2SCAN": 14.0, "RPBE": 14.0}, {"member": "shear on (1 1 1) along [1 1 -2]", "PBEsol": 14.0, "r2SCAN": 14.0, "RPBE": 14.0}], "agreement": {"margin": 2.0, "all methods": {"on_each_member's_sign": {"agree": 11, "disagree": 0}, "on_each_pair's_order": {"agree": 48, "disagree": 0, "too_close_to_tell": 7}}, "r2SCAN against PBEsol": {"on_each_member's_sign": {"agree": 11, "disagree": 0}, "on_each_pair's_order": {"agree": 48, "disagree": 0, "too_close_to_tell": 7}, "mean_difference": 0.682, "mean_absolute_difference_as_percent_of_the_mean_size": 7.8, "mean_absolute_difference_in_changes_between_members_as_percent_of_their_mean_size": 25.0}, "RPBE against PBEsol": {"on_each_member's_sign": {"agree": 11, "disagree": 0}, "on_each_pair's_order": {"agree": 50, "disagree": 0, "too_close_to_tell": 5}, "mean_difference": 0.0455, "mean_absolute_difference_as_percent_of_the_mean_size": 3.0, "mean_absolute_difference_in_changes_between_members_as_percent_of_their_mean_size": 11.4}}}]}